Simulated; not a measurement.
{"formula": "RaHgAs2O7", "space_group": "P-1", "property": "Bader charges", "method": {"name": "r²SCAN, with Bader's analysis of the density", "program": "our DFT code", "known_error": "In our tests on over 100 crystals, our DFT code's and VASP's mean charges of an element differed by 0.01 e in the median, and by about 0.3 e at most, in perchlorates, where our DFT code's match a calculation with all the electrons."}, "notes": ["Sites are numbered by element in the order of the structure's list, and are given only where an element's atoms differ by 0.05 e or more.", "A Bader charge is not an oxidation state: in a salt it's usually smaller, and in an alloy it also counts how the atoms share the space.", "Our own script averages the atoms' charges, and gives any maximum of the density on a bond between two like atoms of a non-metal or metalloid to those atoms.", "The values leave out spin–orbit coupling.", "The remaining notes are on the crystal's structure and ground state.", "Nearly all the compounds of Ra from which the hull is built are copies of like elements' compounds, so a missing competing phase is likelier than usual.", "The gap in r²SCAN is typically 20 to 30% too narrow, by our tests."], "caution": "The crystal's structure or ground state is in some doubt; see the notes after the results.", "structure": {"cell": {"a": 5.858, "b": 7.487, "c": 8.072, "alpha": 102.54, "beta": 91.9, "gamma": 92.61}, "sites": [["Ra", "2i", 0.2337, 0.2597, 0.4282], ["Hg", "2i", 0.2203, 0.1571, 0.8991], ["As", "2i", 0.2775, 0.6651, 0.8943], ["As", "2i", 0.2691, 0.7617, 0.2973], ["O", "2i", 0.0769, 0.8146, 0.8781], ["O", "2i", 0.0339, 0.889, 0.311], ["O", "2i", 0.2423, 0.4626, 0.7635], ["O", "2i", 0.2557, 0.6098, 0.097], ["O", "2i", 0.2669, 0.6368, 0.444], ["O", "2i", 0.5008, 0.0941, 0.6845], ["O", "2i", 0.4605, 0.2311, 0.1132]], "relaxed_in": "r²SCAN", "starting_structure": "a guess, made by putting other elements into another crystal's structure, with its cell estimated from like compounds, by learned potentials and a fit to DFT's volumes"}, "values": {"mean_charges_e": {"Ra": 1.74, "Hg": 1.19, "As": 2.79, "O": -1.21}, "charges_of_unlike_sites_e": {"O1": -1.2, "O2": -1.2, "O3": -1.22, "O4": -1.23, "O5": -1.27, "O6": -1.21, "O7": -1.17}, "mean_basin_volumes_Å3": {"Ra": 27.8, "Hg": 19.1, "As": 7.9, "O": 15.7}}, "ground_state": {"method": "r²SCAN", "program": "our DFT code", "energy_above_hull_meV_per_atom": 0, "magnetic_order": "none"}, "notes_on_the_results": {"notes": ["The remaining notes are on the crystal's structure and ground state.", "The crystal's relaxation moved far from the starting structure."]}, "run_times": {"this_property": ["Our DFT code, r²SCAN single point with Bader charges (22 atoms, 120 k-points): 28 s on 16 vCPUs (Intel Xeon)."]}}